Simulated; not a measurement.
{"step": "CH3C(CH2)(CH3)N* → CH3C(CH2)CH3* + N*", "face": "Mo₅Si₃(110)", "method": "r²SCAN+rVV10 single points in two plane-wave PAW programs, our DFT code and VASP 6.6.1 (at 600 eV, mostly on its GW or hard potentials, with real-space projectors and from a rough start in RPBE), on a saddle and the minima on its two sides, as rev-vdW-DF2 made them from a learned potential's path. They share the slab of 54 atoms, the k-mesh and the smearing. Both values are without spin, so that they can be compared. rev-vdW-DF2 found no moment at the saddle, though r²SCAN may have a lower, magnetic state. The minima needn't be the lowest states of the reactants and products, and a star marks what is adsorbed. This tests the programs, and says nothing of the functional's own error.", "bonded": {"before": "C to 1 Si; N to 2 Mo and 1 Si", "top": "C to 1 Si; N to 2 Mo and 1 Si", "after": "N to 2 Mo and 1 Si"}, "top_above_the_minimum_before_it_eV": {"our DFT code": 1.053, "VASP": 1.058, "difference": "0.005 eV, 0.5% of their mean size"}, "top_above_the_minimum_after_it_eV": {"our DFT code": 0.313, "VASP": 0.304, "difference": "0.009 eV, 2.9% of their mean size"}, "run_times": ["r²SCAN+rVV10 single point on a slab in our DFT code, with a search for lower electronic states, 3 runs (67 atoms): 89 to 121 s each on 16 vCPUs (AMD EPYC)."]}